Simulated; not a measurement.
{"title": "Ordered monolayers of R–SO₃H (R = phenyl) on bare RuO₂(110)", "method": "Plane-wave PAW DFT in VASP 6.6.1, at 0 K with no vibrations. rev-vdW-DF2 relaxed the structures, and r²SCAN+rVV10, optB88-vdW and BEEF-vdW are single points on those. The three vdW-DFs use VASP's recommended PAW datasets at 500 eV, and r²SCAN+rVV10 harder ones at 600 eV. The single points have real-space projectors, a dipole correction and on a metal a finer mesh of k-points than the relaxations. Smearing is Gaussian, of 0.15 eV on a metal and otherwise 0.03, and energies are extrapolated to none. At each density, rigid molecules with extended chains were packed from random starts, the learned potential PET-MAD-S with D3 relaxed and varied the best of those, and DFT relaxed the lowest few. The free molecule is the lowest of up to four conformers, with its chain extended. A second search on the potential began from the lowest arrangements of the heads and their protons that it had found with ethyl tails.", "known_errors": "This kind of calculation missed our marks against measured monolayers, each of which was compared at its measured density, or else at the one with the lowest energy per molecule. For 33 layers the change of work function was off by 0.5 to 0.6 eV (69 to 87%, by the functional), mostly too negative, which is about as poor as guessing one value. Only 8 of those were measured from a clean face, and there rev-vdW-DF2 was off by 0.4 eV (56%). The tilts of 22 were off by 23° (109%), mostly too large. The thicknesses of 13 were off by 18%, and the densities of 18 by 19%, both mostly too small. The energies are unchecked. A second, harder search of 55 random layers found a packing over 0.1 eV lower for 3 of them, by up to 0.3 eV (16%). It moved their changes of work function, which depend strongly on the packing, by about 0.14 eV (12%) on average, and by up to 1.6 eV. Finer k-points moved 16 layers' energies by at most 0.02 eV (0.3% on average). The layer is a perfect crystal with at most three molecules in its cell, on a flat face. So small a cell can space the heads unevenly, which overstates a layer's crowding. A real layer has disordered chains, domains and pinholes, and may rebuild the face, as thiolates do on Cu, Ag and Au by binding adatoms. The search started from the stated form of the head, with acidic protons free to move, so another form may be lower. No barrier to forming the layer, or to its falling apart, was calculated. The energies leave out the entropy that a gas loses on binding, and any solvent, so they don't by themselves say which density forms. ", "face": {"name": "bare RuO₂(110)", "made": "The slab was cut from the bulk crystal, with 3 trilayers. The lowest is held at the bulk's places. It keeps the lattice constants of r²SCAN+rVV10, and was relaxed again in each layer's own cell.", "caveat": "This slab's lowest state is magnetic in r²SCAN+rVV10, and more weakly so in RPBE, which wasn't checked against a measurement. The values here are with no spin."}, "molecule": {"formula": "C₆H₆O₃S", "smiles": "OS(=O)(=O)c1ccccc1", "R": "phenyl"}, "equation": "R–SO₃H → RSO₃* + H*", "notation": "* marks what is on the face, and a negative energy is downhill from the clean face and the gas. The H* is on one of the face's anions. A tilt is from the face's normal, and the thickness runs from the clean face's highest atom to each molecule's highest, both other than H, and is averaged over the cell's molecules. The change of work function is that of the vacuum level over the face, against that under the slab.", "layers": [{"molecules_per_nm²": 5.1, "area_per_molecule_Å²": 19.6, "molecules_in_the_cell": 2, "k_points": "7×7", "energy_of_the_equation_per_molecule_eV": {"rev-vdW-DF2": -1.77, "r²SCAN+rVV10": -1.97, "optB88-vdW": -2.03, "BEEF-vdW": -1.46}, "energy_per_area_in_rev-vdW-DF2_eV_per_nm²": -9.0, "change_of_work_function_eV": {"rev-vdW-DF2": 0.73, "r²SCAN+rVV10": 0.87, "optB88-vdW": 0.72, "BEEF-vdW": 0.76}, "work_function_of_the_clean_slab_eV": {"rev-vdW-DF2": 5.68, "r²SCAN+rVV10": 5.61, "optB88-vdW": 5.75, "BEEF-vdW": 5.78}, "tilt_of_each_tail_degrees": [57, 42], "thickness_Å": 6.9, "each_molecule's_bonds_to_the_face_Å": ["none", "O–Ru 2.09, O–Ru 2.10"], "packings_relaxed_with_the_potential": 466, "DFT's_other_packings_above_it_eV_per_molecule": [0.02, 0.07], "doubts": ["Some of these results are doubtful; see the notes after them."], "notes_on_the_results": {"doubts": ["Not every molecule has a bond to the face, going by distances.", "A run with spin in rev-vdW-DF2, on the relaxations' k-points, kept 0.5 μB a cell, which the values leave out."]}}, {"molecules_per_nm²": 3.4, "area_per_molecule_Å²": 29.4, "molecules_in_the_cell": 2, "k_points": "5×7", "energy_of_the_equation_per_molecule_eV": {"rev-vdW-DF2": -2.83, "r²SCAN+rVV10": -3.13, "optB88-vdW": -3.12, "BEEF-vdW": -2.34}, "energy_per_area_in_rev-vdW-DF2_eV_per_nm²": -9.6, "change_of_work_function_eV": {"rev-vdW-DF2": -0.87, "r²SCAN+rVV10": -0.73, "optB88-vdW": -0.85, "BEEF-vdW": -0.73}, "work_function_of_the_clean_slab_eV": {"rev-vdW-DF2": 5.68, "r²SCAN+rVV10": 5.61, "optB88-vdW": 5.75, "BEEF-vdW": 5.78}, "tilt_of_each_tail_degrees": [38, 37], "thickness_Å": 5.4, "each_molecule's_bonds_to_the_face_Å": ["O–Ru 2.03", "O–Ru 2.11, O–Ru 2.11"], "packings_relaxed_with_the_potential": 474, "DFT's_other_packings_above_it_eV_per_molecule": [0.01, 0.01], "doubts": ["Some of these results are doubtful; see the notes after them."], "notes_on_the_results": {"doubts": ["A run with spin in rev-vdW-DF2, on the relaxations' k-points, kept 2.1 μB a cell, which the values leave out."]}}, {"molecules_per_nm²": 2.55, "area_per_molecule_Å²": 39.2, "molecules_in_the_cell": 1, "k_points": "7×7", "energy_of_the_equation_per_molecule_eV": {"rev-vdW-DF2": -3.34, "r²SCAN+rVV10": -3.67, "optB88-vdW": -3.63, "BEEF-vdW": -2.84}, "energy_per_area_in_rev-vdW-DF2_eV_per_nm²": -8.5, "change_of_work_function_eV": {"rev-vdW-DF2": -0.64, "r²SCAN+rVV10": -0.5, "optB88-vdW": -0.63, "BEEF-vdW": -0.52}, "work_function_of_the_clean_slab_eV": {"rev-vdW-DF2": 5.67, "r²SCAN+rVV10": 5.6, "optB88-vdW": 5.75, "BEEF-vdW": 5.78}, "tilt_of_each_tail_degrees": [55], "thickness_Å": 4.3, "each_molecule's_bonds_to_the_face_Å": ["O–Ru 2.11, O–Ru 2.12"], "packings_relaxed_with_the_potential": 214, "DFT's_other_packings_above_it_eV_per_molecule": [0.08, 0.11], "doubts": ["Some of these results are doubtful; see the notes after them."], "notes_on_the_results": {"doubts": ["A run with spin in rev-vdW-DF2, on the relaxations' k-points, kept 1.2 μB a cell, which the values leave out."]}}], "between_the_densities": {"molecules_per_nm²_with_the_lowest_energy_per_molecule": {"rev-vdW-DF2": 2.55, "r²SCAN+rVV10": 2.55, "optB88-vdW": 2.55, "BEEF-vdW": 2.55}, "one_density_is_within_0.05_eV_of_the_lowest_in_every_method": true, "energy_of_each_added_molecule_eV": {"from 2.55 to 3.40 per nm²": {"rev-vdW-DF2": -1.3, "r²SCAN+rVV10": -1.5, "optB88-vdW": -1.6, "BEEF-vdW": -0.9}, "from 3.40 to 5.10 per nm²": {"rev-vdW-DF2": 0.4, "r²SCAN+rVV10": 0.4, "optB88-vdW": 0.1, "BEEF-vdW": 0.3}}, "note": "An added molecule's energy is a small difference between two layers, which magnifies their errors several times."}, "structure_of_one_layer": {"molecules_per_nm²": 3.4, "cell_Å": [[7.709, -5.227, 0.0], [3.544, 5.227, 0.0], [0.0, 0.0, 36.0]], "atoms_Å": ["O 2.57 -1.74 1.00 held", "Ru 4.34 0.87 2.23 held", "Ru 3.85 -2.61 2.23 held", "O 6.32 1.02 2.23 held", "O 4.94 -1.02 2.23 held", "O 2.57 -1.74 3.46 held", "O 4.34 0.88 4.14", "Ru 2.57 -1.74 5.40", "Ru 5.63 0.00 5.37", "O 4.55 -1.60 5.38", "O 6.71 1.60 5.39", "O 4.34 0.88 6.60", "O 2.58 -1.72 7.34", "Ru 4.39 0.87 8.51", "Ru 3.87 -2.60 8.59", "O 6.35 1.06 8.49", "O 4.94 -1.03 8.54", "O 2.56 -1.73 9.89", "O 5.14 -3.48 1.00 held", "Ru 6.91 -0.87 2.23 held", "Ru 6.42 -4.36 2.23 held", "O 8.89 -0.73 2.23 held", "O 7.51 -2.76 2.23 held", "O 5.14 -3.48 3.46 held", "O 6.92 -0.87 4.14", "Ru 5.14 -3.48 5.40", "Ru 8.20 -1.74 5.38", "O 7.11 -3.34 5.39", "O 9.28 -0.14 5.40", "O 6.92 -0.88 6.61", "O 5.16 -3.47 7.34", "Ru 6.90 -0.83 8.52", "Ru 6.44 -4.34 8.61", "O 8.88 -0.72 8.59", "O 7.52 -2.71 8.63", "O 5.14 -3.49 9.90", "O 0.00 -0.00 1.00 held", "Ru 1.77 2.61 2.23 held", "Ru 1.28 -0.87 2.23 held", "O 3.75 2.76 2.23 held", "O 2.37 0.73 2.23 held", "O 0.00 -0.00 3.46 held", "O 9.48 -2.61 4.14", "Ru 7.71 -5.22 5.40", "Ru 3.05 1.75 5.38", "O 1.97 0.14 5.39", "O 4.15 3.35 5.40", "O 9.48 -2.61 6.64", "O 7.71 -5.21 7.35", "Ru 9.50 -2.60 8.59", "Ru 1.29 -0.85 8.60", "O 3.76 2.75 8.57", "O 2.41 0.75 8.60", "O 7.71 -5.23 9.67", "O 9.61 -2.55 10.61", "S 9.08 -3.35 11.79", "O 7.63 -3.22 11.91", "O 9.60 -4.71 11.83", "C 9.82 -2.46 13.14", "C 10.05 -3.15 14.33", "C 10.56 -2.46 15.43", "C 10.83 -1.09 15.33", "C 10.60 -0.41 14.13", "C 10.10 -1.09 13.02", "H 9.86 -4.22 14.39", "H 10.76 -2.99 16.36", "H 11.23 -0.55 16.19", "H 10.82 0.66 14.04", "H 9.93 -0.57 12.08", "O 4.64 0.79 10.60", "S 5.49 -0.20 11.34", "O 4.75 -1.39 11.74", "O 6.76 -0.56 10.61", "C 6.04 0.68 12.76", "C 5.75 2.05 12.89", "C 6.25 2.72 14.01", "C 7.00 2.04 14.97", "C 7.26 0.67 14.82", "C 6.78 -0.02 13.71", "H 5.17 2.56 12.14", "H 6.06 3.79 14.11", "H 7.40 2.58 15.83", "H 7.86 0.14 15.57", "H 6.99 -1.09 13.57", "H 2.89 -1.23 10.67", "H 5.41 -3.00 10.71"]}, "run_times": ["rev-vdW-DF2 relaxation of a molecule in VASP, with the learned potential PET-MAD-S choosing the steps (16 atoms): 421 s on 32 vCPUs (Intel Xeon).", "single points of a molecule in VASP, in rev-vdW-DF2, optB88-vdW, BEEF-vdW (16 atoms): 269 s on 32 vCPUs (AMD EPYC).", "single points of a molecule in VASP, in r²SCAN+rVV10 (16 atoms): 225 s on 32 vCPUs (AMD EPYC).", "search over packings with the learned potential PET-MAD-S and D3, 12 runs (60 to 86 atoms): 321 to 1,088 s each on 32 vCPUs (AMD EPYC, Intel Xeon).", "rev-vdW-DF2 relaxation in VASP, with the learned potential PET-MAD-S choosing the steps, 12 runs (52 to 86 atoms): 1,786 to 7,148 s each on 32 vCPUs (AMD EPYC, Intel Xeon).", "rev-vdW-DF2 relaxation in VASP, with the learned potential PET-MAD-S choosing the steps, 4 runs (36 atoms): 1,250 to 1,546 s each on 16 vCPUs (AMD EPYC, Intel Xeon).", "single points in VASP, in rev-vdW-DF2, optB88-vdW, BEEF-vdW, 8 runs (52 to 86 atoms): 1,997 to 5,706 s each on 32 vCPUs (AMD EPYC, Intel Xeon).", "single points in VASP, in rev-vdW-DF2, optB88-vdW, BEEF-vdW, 2 runs (36 atoms): 2,293 to 3,758 s each on 16 vCPUs (AMD EPYC).", "single points in VASP, in r²SCAN+rVV10, 6 runs (36 to 86 atoms): 2,671 to 8,587 s each on 32 vCPUs (AMD EPYC, Intel Xeon).", "single points in VASP, in rev-vdW-DF2, with spin, 3 runs (52 to 86 atoms): 1,117 to 2,079 s each on 32 vCPUs (AMD EPYC).", "search over packings with the learned potential PET-MAD-S and D3, 6 runs (48 to 52 atoms): 192 to 326 s each on 16 vCPUs (AMD EPYC, Intel Xeon)."]}